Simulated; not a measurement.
{"title": "H dissolved in NbO-type WN, between its sites and at its vacancies", "series": ["H in conducting nitrides, at vacancies", "H in conducting nitrides, between the sites", "Light impurities in NbO-type WN, at N vacancies", "Light impurities in NbO-type WN, at W vacancies", "Light impurities in NbO-type WN, between the sites"], "method": "Plane-wave PAW DFT in VASP 6.6.1, in a neutral periodic cell of the ideal crystal, of fixed size, with no spin–orbit coupling. The supercells have no spin, though PBEsol tested the guest's main structures for a moment. The learned potentials PET-OMat-S 1.0 and PET-MAD-S 1.6 proposed structures and shaped the optimiser's steps, and give none of the values. r²SCAN relaxed them with quicker settings: a coarse 2×2×2 k-mesh, a smearing of 0.2 eV, a cutoff of 400 eV, and softer PAW datasets, some with fewer semicore shells. Those also gave the guest's force constants, by central differences with the host held still. Its final energies are single points at 500 eV, with the recommended or harder datasets, on a 5×5×5 mesh in the coarse mesh's density (Harris's energy), extrapolated from a smearing of 0.1 eV to none. For those each structure was given any symmetry that it had within 0.1 Å, and stretched to those datasets' lattice, which was relaxed at 800 eV. r²SCAN+rVV10, PBEsol and RPBE gave single points at those structures on the coarse mesh, stretched to each one's own lattice (for r²SCAN+rVV10 only to first order, by the pressure), and take r²SCAN's correction for the mesh and its force constants. Each relaxed its own gases and elements.", "search": "Each potential relaxed the guest from starts all over the crystal and within 2.8 Å of each vacancy, and shook the lowest forms. Forms with a neighbour of another element in the vacancy, and the guest at that neighbour's site, were also sought. r²SCAN screened the unlike low ones by single points, and relaxed the likeliest. A lower form can be missed, and the guest meets no other defect or guest. Twenty random cases were searched again, harder and from another seed but with the same potentials. They gave no lower interstitial, and one trap that was 0.04 eV lower. ", "definitions": "A solution energy is that of putting one guest atom in the crystal, in the lowest form found, and is positive where that costs energy. It's static unless it has the zero-point energies, of the guest and the gas alone. At a vacancy the guest may take the empty site or lie beside it, and the removed atom joins its own pure element (N₂ gas; body-centred cubic W), so those energies are lower in a crystal that is poor in that element, and the sites are not for one equilibrium. A binding energy is that gained when an interstitial guest meets a vacancy that is already there. A solubility is the guests per host atom in equilibrium with 1 bar of each named gas, for an ideal gas and guests that don't meet. Above about −2 it only says how far the guest's activity must fall for the solution to be dilute, and any compound that the guest forms with the host would cap it. Values at a temperature count the guest's own harmonic vibrations and its equivalent places, but not the host's vibrations, expansion, melting or changes of phase, which can be worth a decade or two. A relaxation volume is the defect's swelling of the crystal at a fixed shape: the rise in the cell's pressure times its volume, over the bulk modulus for an even scaling of the perfect crystal. A free crystal's can differ much where the crystal is anisotropic or its atoms shift under pressure, and a small one even in sign. The strain energy is roughly what the even swelling would release, and hasn't been taken off.", "known_errors": "We found no sound measurement for this sort of guest and host, so these values are unchecked. In tests, a still finer mesh moved solution and binding energies by up to 0.07 eV (6%) in eight cases, harder datasets at 600 eV by up to 0.04 eV (1%) in six, and a self-consistent density moved five solution energies by up to 0.03 eV (1%). Seventeen metals' vacancies were within 3% of a second program's. The fine mesh's own correction can be 0.6 eV (20 to 60%), so the other methods, which borrow it, aren't wholly independent. The cell's size wasn't tested. Relaxation volumes come from the coarse mesh, and were up to 12% off for five interstitials, and probably about 20% for copper's vacancy, though one doubtful test gave 50%.", "host": {"name": "NbO-type WN", "structure": "NbO type, which is rock salt with ordered vacancies on a quarter of both sites", "space_group": "Pm-3m (221)", "r²SCAN lattice constants, Å": [4.107, 4.107, 4.107], "r²SCAN bulk modulus, under a uniform stretch with no relaxation, GPa": 372, "supercell": "96 sites, about 12 Å or more from their images", "formation energy, eV per atom": {"r²SCAN": -0.45, "r²SCAN+rVV10": -0.51, "PBEsol": -0.54, "RPBE": -0.23}, "r²SCAN mean Bader charges, e": {"W": 1.46, "N": -1.46}}, "forms": {"as an interstitial": {"solution energy, eV": {"from H₂ gas": {"static": {"r²SCAN": 0.12, "r²SCAN+rVV10": 0.08, "PBEsol": -0.15, "RPBE": 0.25}, "with zero-point energies": {"r²SCAN": 0.13, "r²SCAN+rVV10": 0.08, "PBEsol": -0.14, "RPBE": 0.26}}}, "agreement": "r²SCAN, r²SCAN+rVV10, PBEsol and RPBE put the static solution energy from H₂ gas from -0.15 to 0.25 eV, a spread of 333% of r²SCAN's value, and differ on its sign.", "log₁₀ of the solubility in this form": {"under H₂": {"100 °C": {"r²SCAN": -5.2, "r²SCAN+rVV10": -4.6, "PBEsol": -1.6, "RPBE": -7.0}, "400 °C": {"r²SCAN": -4.7, "r²SCAN+rVV10": -4.3, "PBEsol": -2.7, "RPBE": -5.7}, "800 °C": {"r²SCAN": -4.4, "r²SCAN+rVV10": -4.2, "PBEsol": -3.1, "RPBE": -5.0}}}, "r²SCAN's lowest form": {"form": "The guest lies 2.05 Å from the nearest site, which is one of W.", "guest's nearest atoms' distances, Å": {"W": [2.08, 2.08, 2.08, 2.08, 2.08, 2.08]}, "guest's Bader charge, e": -0.49, "guest's Bader volume, Å³": 3.5, "quanta of the guest's vibrations, meV": [93, 93, 93], "relaxation volume, Å³": 1.0, "strain energy of the fixed cell, eV": 0.0, "atoms around the guest (x y z from it, Å)": "W 0.00 -2.08 0.00; W -2.08 0.00 0.00; W 0.00 0.00 2.08; W 0.00 0.00 -2.08; W 2.08 0.00 0.00; W 0.00 2.08 0.00; N -2.06 -2.06 0.00; N 0.00 -2.06 2.06; N -2.06 0.00 2.06; N 2.06 0.00 -2.06; N 2.06 2.06 0.00; N 0.00 2.06 -2.06; N 0.00 -2.06 -2.06; N 2.06 -2.06 0.00; N 2.06 0.00 2.06; N -2.06 0.00 -2.06; N 0.00 2.06 2.06; N -2.06 2.06 0.00"}}, "at the N vacancy": {"lone vacancy's formation energy, eV": {"r²SCAN": 3.07, "r²SCAN+rVV10": 3.27, "PBEsol": 3.22, "RPBE": 2.43}, "solution energy, with the making of the vacancy, eV": {"from H₂ gas": {"static": {"r²SCAN": 2.05, "r²SCAN+rVV10": 2.21, "PBEsol": 2.13, "RPBE": 1.65}, "with zero-point energies": {"r²SCAN": 2.08, "r²SCAN+rVV10": 2.24, "PBEsol": 2.17, "RPBE": 1.67}}}, "binding energy, eV": {"static": {"r²SCAN": 1.14, "r²SCAN+rVV10": 1.13, "PBEsol": 0.94, "RPBE": 1.04}, "with zero-point energies": {"r²SCAN": 1.12, "r²SCAN+rVV10": 1.11, "PBEsol": 0.91, "RPBE": 1.02}}, "agreement": "r²SCAN, r²SCAN+rVV10, PBEsol and RPBE put the static binding energy from 0.94 to 1.14 eV, a spread of 18% of r²SCAN's value.", "log₁₀ of the vacancies per host atom that would trap half of the guests": {"100 °C": {"r²SCAN": -15.8, "r²SCAN+rVV10": -15.7, "PBEsol": -13.1, "RPBE": -14.5}, "400 °C": {"r²SCAN": -9.1, "r²SCAN+rVV10": -9.0, "PBEsol": -7.5, "RPBE": -8.3}, "800 °C": {"r²SCAN": -5.9, "r²SCAN+rVV10": -5.9, "PBEsol": -5.0, "RPBE": -5.4}}, "in r²SCAN": {"form": "The guest is on a site of N, 0.0 Å from its centre.", "guest's nearest atoms' distances, Å": {"W": [2.17, 2.17, 2.17, 2.17]}, "guest's Bader charge, e": -0.51, "guest's Bader volume, Å³": 6.3, "quanta of the guest's vibrations, meV": [102, 111, 111], "relaxation volume, Å³": 1.0, "strain energy of the fixed cell, eV": 0.0, "atoms around the guest (x y z from it, Å)": "W 2.17 0.00 0.00; W 0.00 2.17 0.00; W -2.17 0.00 0.00; W 0.00 -2.17 0.00; N 2.04 0.00 2.04; N -2.04 0.00 -2.04; N 0.00 2.04 2.04; N 0.00 -2.04 -2.04; N -2.04 0.00 2.04; N 0.00 -2.04 2.04; N 2.04 0.00 -2.04; N 0.00 2.04 -2.04"}}, "at the W vacancy": {"lone vacancy's formation energy, eV": {"r²SCAN": 4.09, "r²SCAN+rVV10": 4.27, "PBEsol": 4.54, "RPBE": 3.71}, "solution energy, with the making of the vacancy, eV": {"from H₂ gas": {"static": {"r²SCAN": 3.4, "r²SCAN+rVV10": 3.59, "PBEsol": 3.84, "RPBE": 3.33}, "with zero-point energies": {"r²SCAN": 3.45, "r²SCAN+rVV10": 3.64, "PBEsol": 3.9, "RPBE": 3.38}}}, "binding energy, eV": {"static": {"r²SCAN": 0.81, "r²SCAN+rVV10": 0.75, "PBEsol": 0.55, "RPBE": 0.63}, "with zero-point energies": {"r²SCAN": 0.76, "r²SCAN+rVV10": 0.7, "PBEsol": 0.5, "RPBE": 0.58}}, "agreement": "r²SCAN, r²SCAN+rVV10, PBEsol and RPBE put the static binding energy from 0.55 to 0.81 eV, a spread of 32% of r²SCAN's value.", "log₁₀ of the vacancies per host atom that would trap half of the guests": {"100 °C": {"r²SCAN": -11.9, "r²SCAN+rVV10": -11.2, "PBEsol": -8.3, "RPBE": -9.5}, "400 °C": {"r²SCAN": -7.3, "r²SCAN+rVV10": -6.8, "PBEsol": -5.3, "RPBE": -5.9}, "800 °C": {"r²SCAN": -5.1, "r²SCAN+rVV10": -4.8, "PBEsol": -3.8, "RPBE": -4.2}}, "in r²SCAN": {"form": "The guest is on a site of N, 0.21 Å from its centre. Site with no atom of its own within 0.7 Å: W (2.3 Å from the guest). An atom of N (3.0 Å from the guest) lies off the sites, or shares one.", "guest's nearest atoms' distances, Å": {"W": [1.91, 2.12, 2.23]}, "guest's Bader charge, e": -0.49, "guest's Bader volume, Å³": 7.1, "quanta of the guest's vibrations, meV": [97, 110, 170], "relaxation volume, Å³": 1.4, "strain energy of the fixed cell, eV": 0.0, "atoms around the guest (x y z from it, Å)": "W -1.91 0.00 0.00; W 0.10 2.12 0.00; W 0.15 -2.22 0.00; N -1.84 -0.02 -2.04; N -1.84 -0.02 2.04; N 0.21 2.01 2.04; N 0.21 2.01 -2.04; N 0.22 -2.04 -2.03; N 0.22 -2.04 2.03; N 2.23 2.06 0.00; N 2.25 -0.04 2.08; N 2.25 -0.04 -2.08; W -1.84 2.04 -2.04; W -1.84 2.04 2.04; W -1.84 -2.07 -2.04; W -1.84 -2.07 2.04"}}}, "run_times": ["a perfect crystal, relaxed in r²SCAN in VASP, 3 runs (1 to 6 atoms): 75 to 415 s each on 32 vCPUs (AMD EPYC).", "a perfect crystal, relaxed in PBEsol in VASP, 2 runs (1 to 6 atoms): 55 to 109 s each on 32 vCPUs (AMD EPYC).", "a perfect crystal, relaxed in RPBE in VASP, 2 runs (1 to 6 atoms): 168 to 188 s each on 32 vCPUs (AMD EPYC).", "a perfect crystal, relaxed in r²SCAN+rVV10 in VASP, 2 runs (1 to 6 atoms): 73 to 269 s each on 32 vCPUs (AMD EPYC).", "a reference gas, relaxed in r²SCAN in VASP, with its vibrations, 2 runs (2 atoms): 197 to 351 s each on 16 vCPUs (AMD EPYC).", "a reference gas, relaxed in PBEsol in VASP, with its vibrations, 2 runs (2 atoms): 131 to 195 s each on 16 vCPUs (AMD EPYC).", "a reference gas, relaxed in RPBE in VASP, with its vibrations, 2 runs (2 atoms): 90 to 185 s each on 16 vCPUs (AMD EPYC).", "a reference gas, relaxed in r²SCAN+rVV10 in VASP, with its vibrations, 2 runs (2 atoms): 550 to 1,448 s each on 16 vCPUs (AMD EPYC).", "single points in r²SCAN and r²SCAN+rVV10 in VASP, with Bader charges by critic2, and r²SCAN's levels on the fine mesh, 7 runs (95 to 97 atoms): 2,013 to 3,495 s each on 32 vCPUs (AMD EPYC, Intel Xeon).", "a PBEsol single point in VASP, on the coarse mesh, 7 runs (95 to 97 atoms): 424 to 750 s each on 16 vCPUs (AMD EPYC, Intel Xeon).", "a RPBE single point in VASP, on the coarse mesh, 7 runs (95 to 97 atoms): 645 to 1,030 s each on 16 vCPUs (AMD EPYC, Intel Xeon).", "a search for forms and paths with the learned potential PET-OMat-S 1.0, which only proposes structures (97 atoms): 393 s on 8 vCPUs (AMD EPYC).", "a search for forms and paths with the learned potential PET-MAD-S 1.6, which only proposes structures (97 atoms): 674 s on 8 vCPUs (AMD EPYC).", "the choice of the next runs, with any further paths from the learned potential PET-OMat-S 1.0, 5 runs: 2 to 3 s each on 4 vCPUs (AMD EPYC).", "a r²SCAN single point in VASP, to screen a proposed structure, 15 runs (95 to 97 atoms): 447 to 891 s each on 16 vCPUs (AMD EPYC, Intel Xeon).", "a r²SCAN relaxation in VASP, with the guest's force constants, 7 runs (96 to 97 atoms): 1,449 to 3,854 s each on 32 vCPUs (AMD EPYC, Intel Xeon).", "a r²SCAN search for a saddle in VASP, with the guest's force constants and a descent to its ends (97 atoms): 2,774 s on 32 vCPUs (AMD EPYC).", "a r²SCAN search for a saddle in VASP, from an elastic band, with the guest's force constants and a descent to its ends (97 atoms): 9,490 s on 32 vCPUs (AMD EPYC).", "PBEsol single points in VASP, with and without spin, 4 runs (96 to 97 atoms): 1,393 to 1,769 s each on 16 vCPUs (AMD EPYC, Intel Xeon).", "a search for single sites' forms with the learned potential PET-MAD-S 1.6, which only proposes structures, 2 runs (95 atoms): 425 to 642 s each on 4 vCPUs (AMD EPYC).", "a search for single sites' forms with the learned potential PET-OMat-S 1.0, which only proposes structures, 2 runs (95 atoms): 342 to 377 s each on 4 vCPUs (AMD EPYC).", "a r²SCAN relaxation in VASP, 2 runs (95 atoms): 1,080 to 1,667 s each on 32 vCPUs (AMD EPYC).", "a search for the guest's forms at a vacancy with the learned potential PET-OMat-S 1.0, which only proposes structures, 4 runs (96 atoms): 121 to 203 s each on 8 vCPUs (AMD EPYC, Intel Xeon).", "a search for the guest's forms at a vacancy with the learned potential PET-MAD-S 1.6, which only proposes structures, 2 runs (96 atoms): 146 to 204 s each on 8 vCPUs (AMD EPYC)."]}